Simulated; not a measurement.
{"formula": "TlBa2InO5", "space_group": "Ima2", "property": "effective masses", "method": {"name": "r²SCAN without spin–orbit coupling or phonons, as the bare bands' conductivity masses, averaged over each edge's carriers at 300 K", "program": "The DFT code and BoltzTraP2 26.3.1"}, "notes": ["A carrier's mass is the harmonic mean over directions.", "The distance to the next band is the least at one k-point, among the states within 0.1 eV of the edge.", "Spin–orbit coupling on its heavy atoms can change the masses markedly.", "Values are capped at 50 mₑ. A heavier mass is only rough, and the interpolation's noise can make it far too light.", "Coordinates of k are in the reciprocal axes of the conventional cell.", "The remaining notes are on the crystal's structure and ground state.", "The gap of an oxide of Zn, Cd, In or tetravalent Sn in r²SCAN is often half the real one."], "caution": "Some of these results are doubtful; see the notes after them.", "values": {"electron_mass_mₑ": 0.29, "electron_masses_by_direction_mₑ": {"along a": 0.25, "along b": 0.32, "along c": 0.32}, "electron_density_of_states_mass_mₑ": 0.29, "effective_density_of_conduction_states_at_300_K_per_cm3": 3.8e+18, "conduction_bottom_at": "Γ", "distance_to_the_next_conduction_band_eV": 1.66, "hole_mass_mₑ": 0.73, "hole_masses_by_direction_mₑ": {"along c": 0.44, "along b": 0.54, "along a": "over 50"}, "hole_density_of_states_mass_mₑ": 1.8, "effective_density_of_valence_states_at_300_K_per_cm3": 6e+19, "valence_top_at": "zone-boundary point k = (1, 0, 0)", "distance_to_the_next_valence_band_eV": 0.48}, "structure": {"cell": {"a": 17.217, "b": 6.062, "c": 5.967}, "sites": [["Tl", "4b", 0.25, 0.0491, 0], ["Ba", "8c", 0.1082, 0.5097, 0.0247], ["In", "4a", 0, 0, 0.0276], ["O", "4b", 0.25, 0.1077, 0.6305], ["O", "8c", 0.006, 0.2467, 0.7746], ["O", "8c", 0.1329, 0.5434, 0.5468]], "relaxed_in": "r²SCAN", "starting_structure": "a guess, made by putting other elements into another crystal's structure, and relaxing or resizing it with learned potentials"}, "ground_state": {"method": "r²SCAN", "program": "dft", "energy_above_hull_meV_per_atom": 0, "magnetic_order": "none"}, "notes_on_the_results": {"notes": ["The valence band comes within 0.02 eV of its top at Γ too.", "Holes, whose edge lies at the zone-boundary point k = (1, 0, 0): 0.44 mₑ along c, 0.54 along b and over 87000 along a, with a harmonic mean of 0.73. Their band comes within 0.02 eV of that edge at Γ, where the gap counts as direct. Their density-of-states mass, with all bands and valleys, is 1.78 mₑ. At the edge's own wavevector, the next band lies 0.54 eV lower. Among the states within 0.1 eV of the edge, that vertical distance falls to about 0.48 eV.", "The gap of these bands, 0.67 eV, is well under HSE06's with spin–orbit coupling, 1.44, so a light band's mass is probably too light."], "on_the_method": {"known_error": "These bands' gap is far from HSE06's, which our tests don't cover, and a light band's mass can then be off by a factor of two or more."}}, "run_times": {"this_property": ["r²SCAN single point with band energies, 6 runs (18 atoms, 72 k-points): from 9 s (bands at 75 k-points) to 44 s (bands at 320 k-points) on 16 vCPUs, summing to 2.8 min.", "r²SCAN single point with band energies (18 atoms, 72 k-points, bands at 1 k-point): 15 s on 4 vCPUs (Intel Xeon).", "BoltzTraP2, band interpolation and Boltzmann transport (18 atoms, 2 bands, 423 irreducible k-points): 9 s on 4 vCPUs (AMD EPYC).", "Together these used 46 vCPU-minutes."]}}